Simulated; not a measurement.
{"formula": "Fr2Gd4Cu4S9", "space_group": "C2/m", "property": "altermagnetism and spin splitting", "method": {"name": "r²SCAN", "program": "dft", "known_error": "Its classing of a given order agreed with a second analysis for all 137 antiferromagnets in our tests, so it is as sure as the calculated order and structure."}, "notes": ["These values belong to the calculated collinear order, which may well not be the real one, and another order would have others.", "The values leave out spin–orbit coupling.", "The remaining notes are on the crystal's structure and ground state.", "Nearly all the compounds of Fr from which the hull is built are copies of like elements' compounds, so a missing competing phase is likelier than usual.", "r²SCAN can choose the wrong magnetic order, or give one to a crystal that really has none."], "values": {"is_altermagnet": false, "largest_spin_moment_within_a_sphere_μB": 6.96}, "structure": {"cell": {"a": 14.146, "b": 4.007, "c": 16.566, "beta": 107.33}, "sites": [["Fr", "4i", 0.0302, 0, 0.766], ["Gd", "4i", 0.2273, 0, 0.5999], ["Gd", "4i", 0.3474, 0, 0.9467], ["Cu", "4i", 0.233, 0, 0.2096], ["Cu", "4i", 0.4291, 0, 0.5375], ["S", "2a", 0, 0, 0], ["S", "4i", 0.1438, 0, 0.4283], ["S", "4i", 0.2902, 0, 0.0932], ["S", "4i", 0.33, 0, 0.774], ["S", "4i", 0.3995, 0, 0.3882]], "relaxed_in": "r²SCAN", "starting_structure": "a guess, made by putting other elements into another crystal's structure, with its cell estimated from like compounds, by learned potentials and a fit to DFT's volumes"}, "ground_state": {"method": "r²SCAN", "program": "dft", "energy_above_hull_meV_per_atom": 6, "magnetic_order": "antiferromagnetic"}, "notes_on_the_results": {"notes": ["In the calculated order, spins are parallel out to 4.01 Å, and opposed in all of the Gd1–Gd1 pairs at 4.08 Å and in all of the Gd2–Gd2 pairs at 4.15 Å. An element's sites are numbered as they come in the structure. The real crystal's pattern can be another.", "It isn't an altermagnet, since an inversion takes one spin's atoms to the other's, which makes the two spins' bands the same at every k-point. None of the orders that were searched is one.", "The remaining notes are on the crystal's structure and ground state.", "At its size, the gap in r²SCAN is typically 20 to 40% too narrow, by our tests, and can be under half the real one."]}}